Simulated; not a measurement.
{"formula": "Fr2(HF2)F2", "space_group": "P4/mmm", "property": "magnetocrystalline anisotropy and orbital moments", "method": {"name": "r²SCAN with spin–orbit coupling, by second variation with a local stand-in for r²SCAN's exchange–correlation kernel in the spins' response", "program": "dft", "known_error": "Our tests hardly cover such a crystal, and so don't give its error."}, "notes": ["Orbital moments are means over a site's atoms, within atomic spheres, in second variation, and positive where parallel to the atom's spin.", "With so heavy an element, second variation can be a third off a self-consistent result.", "The finest k-mesh has 384 points, with 173 empty bands and a smearing of 0.05 eV.", "The anisotropy is for 0 K, and includes the dipolar energy. We haven't tested the orbital moments against measurements.", "The remaining notes are on the crystal's structure and ground state.", "Nearly all the compounds of Fr from which the hull is built are copies of like elements' compounds, so a missing competing phase is likelier than usual.", "Where the moments lie on non-metals, the gap in r²SCAN can be far narrower than a hybrid functional's.", "With spin–orbit coupling a gap in r²SCAN is usually too narrow, so it needn't be nearer the real one than the gap without.", "r²SCAN can choose the wrong magnetic order, or give one to a crystal that really has none."], "caution": "Some of these results are doubtful; see the notes after them.", "structure": {"cell": {"a": 4.367, "c": 8.246}, "sites": [["Fr", "1a", 0, 0, 0], ["Fr", "1d", 0.5, 0.5, 0.5], ["H", "1b", 0, 0, 0.5], ["F", "2g", 0, 0, 0.3634], ["F", "2h", 0.5, 0.5, 0.1199]], "relaxed_in": "r²SCAN", "starting_structure": "a guess, made by putting other elements into another crystal's structure, with its cell estimated from like compounds, by learned potentials and a fit to DFT's volumes"}, "values": {"anisotropy_constant_MJ_per_m3": 0.014, "anisotropy_energy_meV_per_magnetic_atom": 0.0068, "easy_axis": "c", "hard_axis": "a", "direction_is_clear_of_the_known_error": false, "orbital_moments_μB": {"spins along c": {"F2": 0.0}, "spins along b": {"F2": 0.003}}}, "ground_state": {"method": "r²SCAN", "program": "dft", "energy_above_hull_meV_per_atom": 18, "magnetic_order": "antiferromagnetic"}, "notes_on_the_results": {"notes": ["In the calculated order, spins are parallel out to 1.98 Å, and opposed in half of the F2–F2 pairs at 4.37 Å and in half at 4.79 Å. An element's sites are numbered as they come in the structure. The real crystal's pattern can be another.", "These values may be far off, even in sign, since it is an insulator in which F's moment isn't that of a d shell.", "Spin–orbit coupling is added to the collinear state by second variation. In r²SCAN the spin moments within atomic spheres are F2 ±0.48 μB. Without spin–orbit coupling, and on a rough k-mesh, the gap is about 2.5 eV.", "The easiest direction comes out as c. Spins along b cost 0.0068 meV per magnetic atom more, and along a, the hardest, 0.0078. The barrier between the first two is K = 0.0138 MJ/m³, to within about 0.0004 from the k-points and their smearing. K is less than semilocal functionals usually miss by in an insulator, so which direction is easier isn't settled.", "In meV per magnetic atom, the energy along b less that along c is made of +0.0045 from spin–orbit coupling in second variation and +0.0023 from the dipolar fields of every atom's moment, an anion's too (without a sample's shape). Half the change in each element's spin–orbit energy is Fr +0.0014, H +0.0000, F +0.0029. That splits what two elements cause together equally between them, and would add up to the first part if second order were exact.", "The remaining notes are on the crystal's structure and ground state.", "The crystal's relaxation began in space group P2/m with 7 atoms in the primitive cell, and ended within 0.03 Å of the higher symmetry of space group P4/mmm."]}, "run_times": {"this_property": ["r²SCAN single point with force-theorem magnetic anisotropy, 2 runs (14 atoms, 48 k-points, spin-polarised): 45 s and 3.2 min (384-point k-mesh for the non-self-consistent bands) on 16 vCPUs (Intel Xeon).", "pymatgen, Ewald sums of magnetic dipoles: 1 s on 4 vCPUs (AMD EPYC).", "Together these used 63 vCPU-minutes."]}}